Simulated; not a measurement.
{"material": "amorphous Si₅₂La₄₈ oxide", "family": "silicate, aluminate and oxynitride glasses", "design": {"Al": 0, "Mg": 0, "Sr": 0, "La": 48, "Y": 0, "Sc": 0, "Ta": 0, "Ti": 0, "nitrogen": 0}, "nominal_atomic_percent": {"Si": 18.84, "La": 17.39, "O": 63.77}, "method": "One small cell of this glass, which a learned potential quenched from the melt. r²SCAN in the DFT code relaxed the atoms without spin, in a cell whose volume the potential had set, and HSE06 was run on the result. A gap lies between a cell's highest filled and lowest empty levels at Γ, so tail and defect states count. The formation energy is from the elements' crystals and O₂ and N₂ molecules, with no correction. The quench is many orders of magnitude faster than any real melt's, and the glass has no hydrogen or pores, so a deposited film may be denser or lighter. This composition may crystallise or unmix when it is really melted.", "check_against_measurements": "None of these values has been checked against measurements.", "atoms_in_the_cell": {"La": 14, "O": 51, "Si": 15}, "shows_crystalline_order": false, "formation_energy_ev_per_atom": -3.348, "r2scan_gap_ev": 4.507, "hse06_gap_ev": 5.717, "relaxation": {"converged": true, "steps": 7, "energy_change_ev": -0.128, "largest_force_left_ev_per_angstrom": 0.058}, "structure_from_the_learned_potential": {"cubic_cell_side_angstrom": 10.568, "positions_angstrom": {"La": [[5.743, 0.61, 0.264], [4.053, 3.703, 2.439], [8.912, 2.066, 7.337], [2.737, 8.094, 2.897], [6.666, 6.943, 1.642], [4.154, 1.211, 5.326], [1.36, 0.614, 9.411], [10.348, 7.999, 7.38], [10.002, 9.006, 1.854], [2.705, 4.614, 6.127], [0.296, 2.8, 3.726], [7.183, 5.702, 8.136], [3.638, 8.6, 7.035], [0.902, 4.306, 10.461]], "O": [[1.734, 7.924, 0.759], [10.442, 3.679, 6.224], [9.006, 6.04, 6.716], [1.576, 2.185, 1.61], [8.719, 1.186, 5.221], [2.354, 3.85, 4.117], [8.977, 6.725, 2.129], [7.738, 3.426, 3.813], [8.526, 7.63, 8.967], [8.58, 4.307, 9.524], [6.508, 10.481, 4.274], [5.246, 3.237, 4.597], [9.859, 5.259, 4.296], [9.824, 9.721, 9.94], [5.742, 6.175, 10.165], [6.418, 5.471, 5.107], [0.879, 6.383, 9.279], [6.06, 7.824, 7.447], [7.95, 9.447, 6.262], [3.678, 1.3, 2.88], [6.178, 7.836, 4.305], [10.164, 2.332, 9.817], [1.55, 10.171, 2.43], [0.642, 7.291, 3.195], [0.929, 6.124, 6.255], [4.758, 2.301, 9.666], [1.724, 8.788, 8.728], [6.428, 4.619, 1.906], [5.42, 10.26, 6.928], [3.341, 5.056, 0.488], [3.446, 7.11, 9.366], [2.663, 0.267, 7.171], [7.599, 1.807, 9.708], [5.256, 9.074, 2.201], [3.965, 2.806, 7.047], [0.372, 4.822, 2.069], [1.469, 1.218, 5.077], [4.243, 4.732, 8.577], [7.66, 8.99, 0.627], [4.099, 9.375, 4.569], [7.27, 9.881, 8.759], [0.069, 0.341, 7.293], [6.209, 2.082, 1.943], [4.547, 6.194, 3.164], [2.247, 2.971, 8.998], [8.622, 3.023, 1.367], [8.908, 9.555, 3.709], [1.343, 9.087, 5.84], [3.145, 0.331, 0.448], [7.268, 3.515, 6.503], [4.037, 6.605, 5.67]], "Si": [[10.235, 6.025, 2.891], [6.666, 9.314, 7.315], [8.655, 2.859, 10.277], [5.528, 9.27, 3.778], [1.305, 0.108, 6.234], [8.094, 10.338, 4.831], [1.887, 7.547, 9.782], [2.49, 0.83, 1.873], [3.84, 3.077, 8.636], [10.148, 5.255, 5.912], [6.69, 3.838, 5.03], [4.219, 5.745, 9.885], [8.348, 9.054, 9.722], [7.238, 3.276, 2.241], [5.257, 6.488, 4.602]]}}, "structure_relaxed_by_dft": {"cubic_cell_side_angstrom": 10.568, "positions_angstrom": {"La": [[5.752, 0.582, 0.289], [4.061, 3.702, 2.426], [8.869, 2.07, 7.311], [2.744, 8.176, 2.807], [6.695, 6.935, 1.705], [4.119, 1.248, 5.32], [1.355, 0.613, 9.381], [10.316, 8.009, 7.413], [9.992, 8.992, 1.839], [2.726, 4.631, 6.216], [0.337, 2.805, 3.748], [7.146, 5.704, 8.113], [3.627, 8.594, 7.029], [0.923, 4.299, 10.479]], "O": [[1.727, 7.978, 0.712], [10.448, 3.689, 6.237], [8.995, 6.038, 6.725], [1.656, 2.294, 1.589], [8.688, 1.204, 5.179], [2.396, 3.779, 4.219], [9.02, 6.688, 2.129], [7.759, 3.428, 3.789], [8.47, 7.543, 8.997], [8.504, 4.149, 9.377], [6.45, 10.503, 4.287], [5.249, 3.236, 4.555], [9.876, 5.266, 4.314], [9.817, 9.621, 9.879], [5.746, 6.252, 10.214], [6.435, 5.475, 5.013], [0.879, 6.378, 9.287], [6.046, 7.823, 7.406], [7.912, 9.498, 6.263], [3.673, 1.287, 2.877], [6.157, 7.86, 4.316], [10.194, 2.299, 9.848], [1.458, 10.282, 2.359], [0.677, 7.303, 3.217], [0.922, 6.144, 6.277], [4.8, 2.308, 9.713], [1.725, 8.78, 8.693], [6.408, 4.61, 1.903], [5.385, 10.278, 6.975], [3.342, 5.087, 0.495], [3.449, 7.108, 9.344], [2.653, 0.281, 7.17], [7.649, 1.661, 9.795], [5.234, 9.079, 2.211], [4.015, 2.805, 7.083], [0.435, 4.826, 2.116], [1.464, 1.168, 5.053], [4.328, 4.737, 8.625], [7.686, 8.942, 0.653], [4.058, 9.384, 4.558], [7.246, 9.813, 8.778], [0.054, 0.358, 7.286], [6.255, 2.06, 1.941], [4.514, 6.24, 3.169], [2.298, 3.004, 9.013], [8.645, 3.086, 1.334], [8.84, 9.563, 3.682], [1.318, 9.077, 5.86], [3.141, 0.342, 0.434], [7.228, 3.531, 6.469], [4.083, 6.57, 5.721]], "Si": [[10.284, 6.032, 2.916], [6.638, 9.319, 7.317], [8.666, 2.79, 10.262], [5.495, 9.278, 3.79], [1.291, 0.093, 6.239], [8.045, 10.354, 4.811], [1.888, 7.549, 9.752], [2.488, 0.886, 1.839], [3.9, 3.081, 8.673], [10.157, 5.263, 5.934], [6.688, 3.844, 4.984], [4.242, 5.773, 9.914], [8.326, 8.983, 9.73], [7.262, 3.284, 2.22], [5.25, 6.501, 4.6]]}}, "run_times": ["a learned potential's quench at 7 K/ps in LAMMPS, 4 melts to a run, 4 runs (400 to 403 atoms): 2,447 to 3,189 s each on 4 vCPUs (AMD EPYC).", "a learned potential's quench of 6 small cells in LAMMPS (80 atoms): 154 s on 4 vCPUs (AMD EPYC).", "r²SCAN relaxation, 6 runs (80 atoms): 34 to 130 s each on 16 vCPUs (Intel Xeon).", "r²SCAN single point, 6 runs (80 atoms): 6 to 15 s each on 16 vCPUs (AMD EPYC, Intel Xeon).", "HSE06 single point, 6 runs (80 atoms): 22 to 50 s each on 16 vCPUs (Intel Xeon)."]}